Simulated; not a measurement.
{"formula": "Sc2V4Si5", "space_group": "Ibam", "property": "magnetic ground state among collinear orders", "method": {"name": "r²SCAN", "program": "dft", "known_error": "On metals of V to Ni other than oxides and halides in our tests, it told rightly whether a magnet has a net moment or is an antiferromagnet in 82 of 96, made strong magnets' net moments 14% too large on average, and gave moments to 13 of 22 that have no magnetic order. Its competing phases and elements may have used any of our builds. Put on one zero, their energies agreed within 0.13 meV per atom in nine of ten, but about one magnetic run in fifty ended in another state."}, "notes": ["The moments are spins alone, and a site's is that within a sphere whose radius is about 0.4 of its atom's shortest bond.", "A label such as V1 counts that element's sites, in the structure's order.", "Plain r²SCAN's moments in the antiferromagnetic metals that we tested were about right where the measured ones are large, but 1 to 2 μB too high where those are about 2 μB or less. Plain r²SCAN also gives moments, small or large, to many metals that have no magnetic order."], "caution": "Some of these results are doubtful; see the notes after them.", "structure": {"cell": {"a": 7.73, "b": 16.383, "c": 4.991}, "sites": [["Sc", "8j", 0.1194, 0.142, 0], ["V", "8g", 0, 0.3117, 0.25], ["V", "8j", 0.2447, 0.4384, 0], ["Si", "4a", 0, 0, 0.25], ["Si", "8j", 0.0799, 0.5637, 0], ["Si", "8j", 0.2053, 0.788, 0]], "relaxed_in": "r²SCAN", "starting_structure": "a guess, made by putting other elements into another crystal's structure, and relaxing or resizing it with learned potentials"}, "values": {"magnetic_order": "antiferromagnetic", "kind_of_order_is_decided_in_this_method": true, "net_moment_μB_per_formula_unit": 0.0, "site_moments_μB": {"Sc": [0.03, -0.03], "V1": [0.14, -0.14], "V2": [0.72, -0.72]}, "list_of_orders": [{"order": "the ground state's order (spins opposed in all of the V2–V2 pairs at 3.20 Å, all at 4.27 Å and all at 6.67 Å)", "energy_meV_per_magnetic_atom": -16.6}, {"order": "spins opposed in all of the V2–V2 pairs at 3.20 Å, none at 4.27 Å and 3/4 at 6.67 Å", "energy_meV_per_magnetic_atom": -10.0}, {"order": "spins opposed in none of the V2–V2 pairs at 3.20 Å, none at 4.27 Å and half at 6.67 Å (0.5 μB on V)", "energy_meV_per_magnetic_atom": -5.3}, {"order": "spins opposed in all of the V2–V2 pairs at 3.20 Å, all at 4.27 Å and half at 6.67 Å (0.5 μB on V)", "energy_meV_per_magnetic_atom": -3.0}, {"order": "parallel spins (0.3 μB on V)", "energy_meV_per_magnetic_atom": 0}]}, "ground_state": {"method": "r²SCAN", "program": "dft", "energy_above_hull_meV_per_atom": 14}, "notes_on_the_results": {"notes": ["By their coarse meshes of k-points, the list's energies can be several meV off.", "Spins are opposed in all of the V2–V2 pairs at 3.21 Å and in all at 4.29 Å. The spins form alternating (101) layers, 2.1 Å apart.", "This is the lowest state found from 13 collinear starts. The list's distances and energies, per magnetic atom, are from rougher runs with fewer k-points, on the structure relaxed from parallel spins. With the two compared states relaxed and with the full k-points, this state lies 17.5 meV per magnetic atom below parallel spins. The list leaves out further states, from +0.5 up. The atoms that count as magnetic here are half of the V."]}}